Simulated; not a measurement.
{"material": "I-4 ZnGa₂S₄(100) on F-43m AlSb(110)", "family": "junctions of semiconductors and insulators", "design": {"substrate": "AlSb", "film": "ZnGa2S4", "fit": 1}, "method": "One abrupt interface between two stoichiometric slabs in vacuum, at 0 K, with the film strained to the substrate. Indices are on the axes of each space group's standard setting. Each crystal was relaxed beforehand in r²SCAN+rVV10 in VASP. The learned potential PET-MAD ranked its faces and endings, and with D3 chose the arrangement, and but for magnetic metals and some other magnets set the film's thinning and inner displacements and each slab's far face, which DFT holds as they are. r²SCAN+rVV10 in our DFT code (PAW, 480 eV, dipole correction) relaxed up to 6 Å on each side of the interface, and the same atoms of each slab alone, for up to three pairs of endings. The values are those of the pair with the highest work of separation less the cost of its two cuts, which is the potential's less what the bare slabs gain in DFT. Band edges are those of the unstrained bulk crystals in HSE06, plus any spin–orbit shift from r²SCAN in VASP, lined up by the atoms' potentials in each slab's middle, and followed to the interface along any field there.", "check_against_measurements": {"summary": "The valence offsets were compared with published measurements on 103 pairs, whatever face was measured, and the conduction offsets on 40, many of them derived from measured gaps. They were 0.91 and 0.93 eV off (root mean square). Half of the valence offsets were within 0.38 eV, but 19 missed by over 1 eV, and the worst by 3.9 eV. Sorted afterwards, those with a face that is said to be made neutral by a partly filled plane, or with a warning of a field, did no better than predicting no change, and those with a gap of over 6 eV were about 1.2 eV off. The work and the dipole are unchecked. About a fifth of the library was added after this comparison: most of its magnets, ordered alloys and semimetals, every crystal of over 24 atoms, and those with Pr, Nd or a noble gas.", "properties": {"valence offset": {"bar": "missed, with a mean error in a change of 0.92 eV, against a bar of 0.35 and 1.76 for predicting no change", "least_change_taken_as_resolved": "0.95 eV"}, "conduction offset": {"bar": "missed, with a mean error in a change of 0.70 eV, against a bar of 0.35 and 1.42 for predicting no change", "least_change_taken_as_resolved": "0.95 eV"}}}, "known_limit": "Our DFT code often warns that a k-mesh, which is shifted off Γ, lacks the crystal's symmetry. For 107 bulk crystals with that warning, the HSE06 gaps were within 0.1 eV of VASP's. Its effect on the slabs is untested.", "warnings": ["Nothing tests how far the two crystals would react in time, or whether this interface could be grown. Other faces, endings or oxygen contents can give very different values."], "caution": "Some of these results are doubtful; see the notes after them.", "substrate": {"formula": "AlSb", "space_group": "F-43m", "lattice_lengths_A": [6.165, 6.165, 6.165], "face": "(110)", "cells_in_the_ending": 1, "outer_planes_before_relaxing": "AlSb, AlSb at 2.2 Å", "on_the_relaxed_bare_face": "each element's outermost atom lies at a depth of 0.0 Å for Sb and 0.8 Å for Al", "hse06_gap_eV": 1.55, "r2scan_rvv10_gap_without_spin_orbit_coupling_eV": 1.45, "spin_orbit_coupling_included": true, "bare_ionisation_energy_eV": 5.07, "bare_electron_affinity_eV": 3.51}, "film": {"formula": "ZnGa2S4", "space_group": "I-4", "lattice_lengths_A": [5.279, 5.279, 10.337], "face": "(100)", "cells_in_the_ending": 1, "outer_planes_before_relaxing": "S₂, ZnGa₂ at 1.4 Å, S₄ at 2.7 Å (the cut goes through a plane of S₄, and leaves it partly filled, with S₂)", "on_the_relaxed_bare_face": "each element's outermost atom lies at a depth of 0.0 Å for S, 1.3 Å for Ga and 1.7 Å for Zn", "note": "The lattice lengths are the unstrained crystal's, and the bare levels the strained film's.", "hse06_gap_eV": 3.57, "r2scan_rvv10_gap_without_spin_orbit_coupling_eV": 2.95, "spin_orbit_coupling_included": true, "bare_ionisation_energy_eV": 7.7, "bare_electron_affinity_eV": 4.13}, "fit": "3 cells of ZnGa₂S₄(100) on 6 of AlSb(110), with [001] along [1-1-1], in 161.3 Å² and 279 atoms; the film is strained by +3.3% and −4.6% in the plane and +1.0% along its normal", "values": {"valence_offset_eV": -1.33, "conduction_offset_eV": 0.69, "work_of_separation_J_per_m2": 0.57, "shortest_distance_across_A": 2.24, "interface_dipole_eV": 1.3, "alignment": "straddling (type I), with the lower conduction edge in AlSb and the higher valence edge in AlSb"}, "standard_errors": {}, "definitions": {"valence_offset_eV": "The film's valence edge less the substrate's.", "conduction_offset_eV": "The film's conduction edge less the substrate's.", "work_of_separation_J_per_m2": "The energy to part the interface into two relaxed slabs, with the film still strained.", "shortest_distance_across_A": "The shortest distance between an atom of the substrate and one of the film.", "interface_dipole_eV": "How far joining raises the film's levels against the substrate's, from where a common vacuum level puts them."}, "search": ["the learned potential PET-MAD, with D3's dispersion, relaxed 32 placings, and has a work of separation of 0.55 J/m² for this one", "AlSb ends, before relaxing and in one cell of its face, in AlSb, AlSb at 2.2 Å", "ZnGa₂S₄ ends, before relaxing and in one cell of its face, in S₂, ZnGa₂ at 1.4 Å, S₄ at 2.7 Å (the cut goes through a plane of S₄, and leaves it partly filled, with S₂)"], "other_endings": [], "bonding": "shortest distance across 2.24 Å (S–Al, the film's atom first); contacts within 1.17 times their covalent radii and 0.7 Å of both atoms' shortest: S–Al 2.5 per nm² at 2.24–2.33 Å, S–Sb 1.2 per nm² at 2.51 Å, Ga–Sb 0.6 per nm² at 2.62 Å, Ga–Al 1.2 per nm² at 2.63–2.64 Å, Zn–Sb 1.2 per nm² at 2.63–2.96 Å", "structure": {"cell_A": [[8.719, 6.165, 0.0], [-8.719, 12.33, 0.0], [0.0, 0.0, 56.0]], "symbols": "Al Sb Al Sb Al Sb Al Sb Al Sb Al Sb Al Sb Al Sb Al Sb Al Sb Al Sb Al Sb Al Sb Al Sb Al Sb Al Sb Al Sb Al Sb Al Sb Al Sb Al Sb Al Sb Al Sb Al Sb Al Sb Al Sb Al Sb Al Sb Al Sb Al Sb Al Sb Al Sb Al Sb Al Sb Al Sb Al Sb Al Sb Al Sb Al Sb Al Sb Al Sb Al Sb Al Sb Al Sb Al Sb Al Sb Al Sb Al Sb Al Sb Al Sb Al Sb Al Sb Al Sb Al Sb Al Sb Al Sb Al Sb Al Sb Al Sb Al Sb Al Sb Al Sb Al Sb Al Sb Al Sb Al Sb S S Zn Ga Ga S S S S Zn Ga Ga S S S S Zn Ga Ga S S S S Zn Ga Ga S S S S Zn Ga Ga S S S S Zn Ga Ga S S S S Zn Ga Ga S S S S Zn Ga Ga S S S S Zn Ga Ga S S S S Zn Ga Ga S S S S Zn Ga Ga S S S S Zn Ga Ga S S S S Zn Ga Ga S S S S Zn Ga Ga S S S S Zn Ga Ga S S S S Zn Ga Ga S S S S Zn Ga Ga S S S S Zn Ga Ga S S S S Zn Ga Ga S S S S Zn Ga Ga S S S S Zn Ga Ga S S", "substrate_atoms": 132, "positions_from_the_learned_potential_A": [[-4.37, 6.65, 7.71], [-2.18, 7.9, 6.9], [-2.18, 9.22, 9.23], [-4.36, 10.77, 9.36], [-4.36, 6.19, 11.52], [-2.18, 7.74, 11.48], [-2.18, 9.25, 13.68], [-4.36, 10.79, 13.68], [-4.36, 6.17, 15.86], [-2.18, 7.71, 15.86], [-2.18, 9.25, 18.04], [-4.36, 10.79, 18.04], [4.36, 12.33, 20.22], [-2.18, 7.71, 20.22], [-2.18, 9.25, 22.4], [-4.36, 10.79, 22.4], [-4.29, 6.18, 24.52], [-2.13, 7.73, 24.64], [-2.15, 9.35, 26.79], [-4.31, 10.82, 26.49], [-4.04, 6.39, 28.67], [-2.26, 8.26, 29.26], [-4.37, 12.82, 7.71], [-2.18, 14.06, 6.9], [-2.18, 15.39, 9.23], [4.36, 4.61, 9.36], [-4.36, 12.35, 11.52], [-2.18, 13.9, 11.48], [-2.18, 15.41, 13.68], [4.36, 4.62, 13.68], [-4.36, 12.33, 15.86], [-2.18, 13.87, 15.86], [-2.18, 15.41, 18.04], [4.36, 4.62, 18.04], [-4.36, 12.33, 20.22], [-2.18, 13.87, 20.22], [-2.18, 15.41, 22.4], [4.36, 4.62, 22.4], [-4.41, 12.47, 24.44], [-2.22, 13.91, 24.61], [-2.2, 15.13, 27.0], [4.38, 4.49, 26.92], [-4.17, 12.38, 28.55], [-2.1, 13.72, 29.39], [-0.01, 0.49, 7.71], [2.18, 1.73, 6.9], [2.18, 3.06, 9.23], [0.0, 4.61, 9.36], [-0.0, 0.02, 11.52], [2.18, 1.57, 11.48], [2.18, 3.08, 13.68], [0.0, 4.62, 13.68], [-0.0, 0.0, 15.86], [2.18, 1.54, 15.86], [2.18, 3.08, 18.04], [-0.0, 4.62, 18.04], [8.72, 6.17, 20.22], [2.18, 1.54, 20.22], [2.18, 3.08, 22.4], [0.0, 4.62, 22.4], [8.68, 6.17, 24.54], [2.1, 1.62, 24.68], [2.08, 3.11, 26.96], [0.01, 4.84, 26.95], [-0.02, 18.14, 28.58], [-6.54, 13.51, 28.96], [-0.01, 6.65, 7.71], [2.18, 7.9, 6.9], [2.18, 9.22, 9.23], [0.0, 10.77, 9.36], [-0.0, 6.19, 11.52], [2.18, 7.74, 11.48], [2.18, 9.25, 13.68], [-0.0, 10.79, 13.68], [-0.0, 6.17, 15.86], [2.18, 7.71, 15.86], [2.18, 9.25, 18.04], [-0.0, 10.79, 18.04], [-0.0, 6.17, 20.22], [2.18, 7.71, 20.22], [2.18, 9.25, 22.4], [-0.0, 10.79, 22.4], [0.06, 6.19, 24.61], [2.24, 7.72, 24.64], [2.13, 9.28, 26.82], [0.03, 10.86, 26.68], [-0.25, 6.29, 29.28], [2.0, 7.8, 29.04], [-0.01, 12.82, 7.71], [2.18, 14.06, 6.9], [2.18, 15.39, 9.23], [0.0, 16.94, 9.36], [-0.0, 12.35, 11.52], [2.18, 13.9, 11.48], [2.18, 15.41, 13.68], [-0.0, 16.95, 13.68], [-0.0, 12.33, 15.86], [2.18, 13.87, 15.86], [2.18, 15.41, 18.04], [-0.0, 16.95, 18.04], [-0.0, 12.33, 20.22], [2.18, 13.87, 20.22], [2.18, 15.41, 22.4], [-0.0, 16.95, 22.4], [-0.05, 12.36, 24.51], [2.21, 13.76, 24.43], [-6.47, 9.34, 26.35], [-0.06, 16.68, 26.48], [0.2, 12.5, 28.74], [2.38, 14.0, 28.45], [4.35, 6.65, 7.71], [6.54, 7.9, 6.9], [6.54, 9.22, 9.23], [4.36, 10.77, 9.36], [4.36, 6.19, 11.52], [6.54, 7.74, 11.48], [6.54, 9.25, 13.68], [4.36, 10.79, 13.68], [4.36, 6.17, 15.86], [6.54, 7.71, 15.86], [6.54, 9.25, 18.04], [4.36, 10.79, 18.04], [4.36, 6.17, 20.22], [6.54, 7.71, 20.22], [6.54, 9.25, 22.4], [4.36, 10.79, 22.4], [4.34, 6.06, 24.67], [6.49, 7.67, 24.57], [-2.1, 3.35, 26.51], [4.34, 10.84, 26.69], [4.29, 6.49, 28.69], [6.75, 7.55, 28.23], [0.03, 14.3, 49.1], [-7.74, 11.73, 48.98], [5.72, 4.73, 47.4], [-7.63, 13.03, 47.27], [0.46, 16.03, 47.83], [-5.6, 13.28, 46.35], [-2.12, 12.79, 46.3], [-6.52, 9.61, 46.2], [-1.2, 16.4, 46.19], [-6.01, 11.46, 44.9], [-1.67, 14.58, 44.93], [3.42, 2.75, 44.93], [0.2, 14.29, 43.63], [-7.93, 11.76, 43.6], [-3.5, 14.72, 43.58], [-4.17, 11.29, 43.53], [5.57, 4.26, 42.26], [1.25, 1.21, 42.26], [0.5, 16.09, 42.25], [-5.6, 13.27, 40.98], [-2.12, 12.78, 40.93], [-6.4, 9.57, 40.91], [-1.29, 16.42, 40.87], [-6.05, 11.46, 39.59], [-1.66, 14.57, 39.59], [3.41, 2.74, 39.59], [0.21, 14.3, 38.31], [-7.93, 11.75, 38.27], [-3.49, 14.71, 38.24], [-4.2, 11.29, 38.2], [5.57, 4.26, 36.93], [1.25, 1.21, 36.92], [0.5, 16.09, 36.92], [-5.59, 13.3, 35.53], [-2.13, 12.8, 35.51], [-6.39, 9.62, 35.54], [-1.29, 16.4, 35.54], [-5.92, 11.45, 34.16], [-1.7, 14.61, 34.21], [3.4, 2.8, 34.16], [0.22, 14.42, 32.91], [-7.74, 11.89, 32.77], [-3.46, 14.92, 32.75], [-4.1, 11.1, 32.63], [-0.16, 12.48, 31.85], [-4.14, 9.11, 31.31], [0.7, 16.19, 31.52], [-6.14, 9.71, 30.13], [-1.0, 16.8, 30.2], [5.84, 6.08, 49.1], [-1.93, 3.51, 48.98], [2.82, 8.84, 47.4], [-1.82, 4.81, 47.27], [6.27, 7.81, 47.83], [0.22, 5.06, 46.35], [3.69, 4.57, 46.3], [-0.71, 1.39, 46.2], [4.61, 8.18, 46.19], [-0.2, 3.24, 44.9], [4.14, 6.36, 44.93], [0.51, 6.86, 44.93], [6.01, 6.07, 43.63], [-2.11, 3.54, 43.6], [2.31, 6.5, 43.58], [1.64, 3.07, 43.53], [2.67, 8.37, 42.26], [-1.66, 5.32, 42.26], [6.31, 7.87, 42.25], [0.21, 5.05, 40.98], [3.69, 4.56, 40.93], [-0.59, 1.35, 40.91], [4.52, 8.2, 40.87], [-0.24, 3.24, 39.59], [4.15, 6.35, 39.59], [0.5, 6.85, 39.59], [6.02, 6.08, 38.31], [-2.12, 3.53, 38.27], [2.32, 6.49, 38.24], [1.62, 3.07, 38.2], [2.67, 8.37, 36.93], [-1.66, 5.32, 36.92], [6.31, 7.87, 36.92], [0.21, 5.04, 35.66], [3.65, 4.53, 35.62], [-0.55, 1.39, 35.59], [4.51, 8.25, 35.56], [-0.28, 3.27, 34.25], [4.13, 6.36, 34.37], [0.41, 6.84, 34.3], [6.28, 6.17, 33.54], [-2.2, 3.68, 33.02], [2.26, 6.49, 33.01], [1.59, 3.17, 32.77], [5.93, 4.64, 31.82], [1.22, 1.41, 31.38], [6.18, 7.81, 31.98], [-0.98, 2.15, 30.43], [4.63, 6.32, 30.9], [2.94, 10.19, 49.1], [-4.84, 7.62, 48.98], [-0.09, 12.95, 47.4], [-4.73, 8.92, 47.27], [3.37, 11.92, 47.83], [-2.69, 9.17, 46.35], [0.78, 8.68, 46.3], [-3.61, 5.5, 46.2], [1.7, 12.29, 46.19], [-3.11, 7.35, 44.9], [1.24, 10.47, 44.93], [-2.4, 10.97, 44.93], [3.1, 10.18, 43.63], [-5.02, 7.65, 43.6], [-0.59, 10.61, 43.58], [-1.27, 7.18, 43.53], [-0.24, 12.48, 42.26], [-4.57, 9.43, 42.26], [3.41, 11.98, 42.25], [-2.7, 9.16, 40.98], [0.78, 8.67, 40.93], [-3.49, 5.46, 40.91], [1.62, 12.31, 40.87], [-3.14, 7.35, 39.59], [1.25, 10.46, 39.59], [-2.4, 10.96, 39.59], [3.12, 10.19, 38.31], [-5.03, 7.64, 38.27], [-0.59, 10.6, 38.24], [-1.29, 7.18, 38.2], [-0.24, 12.48, 36.93], [-4.57, 9.43, 36.92], [3.41, 11.98, 36.92], [-2.76, 9.12, 35.59], [0.7, 8.64, 35.69], [-3.51, 5.46, 35.58], [1.61, 12.29, 35.5], [-3.18, 7.27, 34.21], [1.18, 10.37, 34.35], [-2.47, 10.92, 34.25], [3.03, 9.98, 33.05], [-5.03, 7.54, 32.76], [-0.66, 10.55, 32.96], [-1.32, 7.11, 32.84], [2.43, 8.31, 31.55], [-1.43, 5.2, 31.34], [3.27, 11.75, 31.66], [4.98, 11.07, 30.36], [1.28, 11.4, 30.46]], "relaxed_positions_A": [[-4.37, 6.65, 7.71], [-2.18, 7.9, 6.9], [-2.18, 9.22, 9.23], [-4.36, 10.77, 9.36], [-4.36, 6.19, 11.52], [-2.18, 7.74, 11.48], [-2.18, 9.25, 13.68], [-4.36, 10.79, 13.68], [-4.36, 6.17, 15.86], [-2.18, 7.71, 15.86], [-2.18, 9.25, 18.04], [-4.36, 10.79, 18.04], [4.36, 12.33, 20.22], [-2.18, 7.71, 20.22], [-2.18, 9.25, 22.4], [-4.36, 10.79, 22.4], [-4.27, 6.16, 24.52], [-2.09, 7.68, 24.57], [-2.1, 9.23, 26.73], [-4.24, 10.82, 26.64], [-3.98, 6.47, 28.73], [-2.09, 8.22, 29.16], [-4.37, 12.82, 7.71], [-2.18, 14.06, 6.9], [-2.18, 15.39, 9.23], [4.36, 4.61, 9.36], [-4.36, 12.35, 11.52], [-2.18, 13.9, 11.48], [-2.18, 15.41, 13.68], [4.36, 4.62, 13.68], [-4.36, 12.33, 15.86], [-2.18, 13.87, 15.86], [-2.18, 15.41, 18.04], [4.36, 4.62, 18.04], [-4.36, 12.33, 20.22], [-2.18, 13.87, 20.22], [-2.18, 15.41, 22.4], [4.36, 4.62, 22.4], [-4.36, 12.39, 24.54], [-2.2, 13.9, 24.62], [-2.14, 15.1, 27.06], [4.43, 4.47, 26.98], [-4.05, 11.76, 29.13], [-2.06, 13.53, 29.38], [-0.01, 0.49, 7.71], [2.18, 1.73, 6.9], [2.18, 3.06, 9.23], [0.0, 4.61, 9.36], [-0.0, 0.02, 11.52], [2.18, 1.57, 11.48], [2.18, 3.08, 13.68], [0.0, 4.62, 13.68], [0.0, 0.0, 15.86], [2.18, 1.54, 15.86], [2.18, 3.08, 18.04], [0.0, 4.62, 18.04], [8.72, 6.17, 20.22], [2.18, 1.54, 20.22], [2.18, 3.08, 22.4], [0.0, 4.62, 22.4], [8.71, 6.15, 24.58], [2.15, 1.58, 24.68], [2.17, 2.96, 27.04], [0.11, 4.73, 26.95], [0.09, 18.01, 28.73], [-6.38, 13.32, 29.07], [-0.01, 6.65, 7.71], [2.18, 7.9, 6.9], [2.18, 9.22, 9.23], [0.0, 10.77, 9.36], [-0.0, 6.19, 11.52], [2.18, 7.74, 11.48], [2.18, 9.25, 13.68], [0.0, 10.79, 13.68], [0.0, 6.17, 15.86], [2.18, 7.71, 15.86], [2.18, 9.25, 18.04], [0.0, 10.79, 18.04], [0.0, 6.17, 20.22], [2.18, 7.71, 20.22], [2.18, 9.25, 22.4], [0.0, 10.79, 22.4], [0.11, 6.15, 24.64], [2.28, 7.7, 24.63], [2.19, 9.28, 26.8], [0.06, 10.8, 26.6], [-0.25, 6.26, 29.2], [2.02, 7.81, 29.03], [-0.01, 12.82, 7.71], [2.18, 14.06, 6.9], [2.18, 15.39, 9.23], [0.0, 16.94, 9.36], [-0.0, 12.35, 11.52], [2.18, 13.9, 11.48], [2.18, 15.41, 13.68], [0.0, 16.95, 13.68], [0.0, 12.33, 15.86], [2.18, 13.87, 15.86], [2.18, 15.41, 18.04], [0.0, 16.95, 18.04], [0.0, 12.33, 20.22], [2.18, 13.87, 20.22], [2.18, 15.41, 22.4], [0.0, 16.95, 22.4], [-0.02, 12.38, 24.51], [2.24, 13.77, 24.43], [-6.37, 9.32, 26.39], [0.0, 16.65, 26.53], [0.22, 12.34, 28.72], [2.34, 13.92, 28.47], [4.35, 6.65, 7.71], [6.54, 7.9, 6.9], [6.54, 9.22, 9.23], [4.36, 10.77, 9.36], [4.36, 6.19, 11.52], [6.54, 7.74, 11.48], [6.54, 9.25, 13.68], [4.36, 10.79, 13.68], [4.36, 6.17, 15.86], [6.54, 7.71, 15.86], [6.54, 9.25, 18.04], [4.36, 10.79, 18.04], [4.36, 6.17, 20.22], [6.54, 7.71, 20.22], [6.54, 9.25, 22.4], [4.36, 10.79, 22.4], [4.38, 6.03, 24.69], [6.52, 7.68, 24.58], [-2.07, 3.31, 26.58], [4.38, 10.87, 26.72], [4.35, 6.54, 28.72], [6.87, 7.48, 28.27], [-0.07, 14.42, 49.11], [-7.84, 11.85, 48.99], [5.62, 4.85, 47.4], [-7.73, 13.15, 47.27], [0.36, 16.14, 47.83], [-5.7, 13.4, 46.35], [-2.22, 12.9, 46.3], [-6.62, 9.73, 46.21], [-1.3, 16.51, 46.2], [-6.11, 11.57, 44.91], [-1.77, 14.69, 44.93], [3.32, 2.87, 44.94], [0.1, 14.4, 43.64], [-8.03, 11.88, 43.6], [-3.6, 14.83, 43.59], [-4.27, 11.4, 43.53], [5.47, 4.38, 42.26], [1.14, 1.32, 42.26], [0.4, 16.21, 42.26], [-5.7, 13.39, 40.98], [-2.22, 12.89, 40.94], [-6.5, 9.69, 40.91], [-1.39, 16.54, 40.87], [-6.15, 11.57, 39.6], [-1.76, 14.68, 39.6], [3.31, 2.85, 39.59], [0.11, 14.41, 38.32], [-8.04, 11.87, 38.27], [-3.6, 14.82, 38.25], [-4.3, 11.4, 38.21], [5.47, 4.38, 36.93], [1.14, 1.32, 36.93], [0.4, 16.21, 36.93], [-5.71, 13.41, 35.59], [-2.25, 12.91, 35.61], [-6.51, 9.7, 35.57], [-1.39, 16.48, 35.56], [-6.11, 11.57, 34.23], [-1.79, 14.66, 34.25], [3.31, 2.88, 34.19], [0.13, 14.4, 33.0], [-7.91, 11.91, 32.78], [-3.55, 15.01, 32.8], [-4.28, 11.39, 32.84], [-0.42, 12.62, 31.66], [-4.28, 9.87, 30.94], [0.43, 16.16, 31.61], [-6.62, 9.68, 30.07], [-1.23, 16.81, 30.23], [5.74, 6.2, 49.11], [-2.03, 3.63, 48.99], [2.72, 8.96, 47.4], [-1.92, 4.93, 47.27], [6.17, 7.92, 47.83], [0.12, 5.18, 46.35], [3.59, 4.68, 46.3], [-0.81, 1.51, 46.21], [4.51, 8.29, 46.2], [-0.3, 3.35, 44.91], [4.04, 6.47, 44.93], [0.41, 6.98, 44.94], [5.91, 6.18, 43.64], [-2.21, 3.66, 43.6], [2.21, 6.61, 43.59], [1.54, 3.18, 43.53], [2.57, 8.49, 42.26], [-1.76, 5.43, 42.26], [6.21, 7.99, 42.26], [0.11, 5.16, 40.98], [3.59, 4.67, 40.94], [-0.69, 1.47, 40.91], [4.42, 8.32, 40.87], [-0.34, 3.35, 39.6], [4.05, 6.46, 39.6], [0.4, 6.96, 39.59], [5.92, 6.19, 38.32], [-2.22, 3.65, 38.27], [2.22, 6.6, 38.25], [1.52, 3.18, 38.21], [2.57, 8.49, 36.93], [-1.76, 5.43, 36.93], [6.21, 7.99, 36.93], [0.12, 5.14, 35.69], [3.55, 4.64, 35.64], [-0.65, 1.49, 35.61], [4.41, 8.36, 35.58], [-0.34, 3.36, 34.27], [4.04, 6.46, 34.38], [0.33, 6.94, 34.3], [6.19, 6.26, 33.6], [-2.24, 3.77, 33.02], [2.19, 6.61, 33.02], [1.51, 3.2, 32.79], [5.79, 4.75, 31.89], [1.19, 1.4, 31.39], [6.19, 7.9, 32.03], [-0.95, 2.19, 30.45], [4.58, 6.52, 30.95], [2.84, 10.31, 49.11], [-4.94, 7.74, 48.99], [-0.19, 13.07, 47.4], [-4.83, 9.04, 47.27], [3.27, 12.03, 47.83], [-2.79, 9.29, 46.35], [0.68, 8.79, 46.3], [-3.71, 5.62, 46.21], [1.6, 12.4, 46.2], [-3.21, 7.46, 44.91], [1.14, 10.58, 44.93], [-2.5, 11.09, 44.94], [3.0, 10.29, 43.64], [-5.12, 7.77, 43.6], [-0.69, 10.72, 43.59], [-1.37, 7.29, 43.53], [-0.34, 12.6, 42.26], [-4.67, 9.54, 42.26], [3.31, 12.1, 42.26], [-2.8, 9.28, 40.98], [0.68, 8.78, 40.94], [-3.6, 5.58, 40.91], [1.52, 12.43, 40.87], [-3.25, 7.46, 39.6], [1.14, 10.57, 39.6], [-2.5, 11.07, 39.59], [3.02, 10.3, 38.32], [-5.13, 7.76, 38.27], [-0.69, 10.71, 38.25], [-1.39, 7.29, 38.21], [-0.34, 12.6, 36.93], [-4.67, 9.54, 36.93], [3.31, 12.1, 36.93], [-2.86, 9.21, 35.59], [0.62, 8.76, 35.66], [-3.6, 5.63, 35.57], [1.51, 12.39, 35.52], [-3.31, 7.44, 34.07], [1.08, 10.5, 34.28], [-2.59, 11.05, 34.3], [2.98, 10.16, 33.05], [-4.95, 7.86, 32.45], [-0.81, 10.71, 32.95], [-1.36, 7.2, 32.82], [2.44, 8.45, 31.55], [-1.45, 5.28, 31.33], [3.26, 11.96, 31.63], [4.97, 11.1, 30.37], [1.23, 11.4, 30.53]], "largest_force_eV_per_A": 0.057}, "notes_on_the_results": {"warnings": ["ZnGa₂S₄'s bare levels, and so the dipole, are those of its partly filled plane, and may be far from a real surface's. So may the line-up, where the crystals hardly bond.", "The joined cell has rearranged, moving an atom of S in ZnGa₂S₄ by 1.9 Å, and another search could end elsewhere."]}, "run_times": ["structure search with the learned potential PET-MAD and D3 (279 atoms): 572 s on 16 vCPUs (AMD EPYC).", "r²SCAN+rVV10 potentials and edges of a bulk crystal in our DFT code, 2 runs (2 to 7 atoms): 5 to 8 s each on 16 vCPUs (AMD EPYC).", "HSE06 band edges of a bulk crystal in our DFT code, 2 runs (2 to 7 atoms): 12 to 15 s each on 16 vCPUs (AMD EPYC).", "r²SCAN+rVV10 relaxation of a slab in our DFT code, 3 runs (132 to 279 atoms): 128 to 3,102 s each on 16 vCPUs (Intel Xeon).", "r²SCAN+rVV10 single point of a slab in our DFT code, 3 runs (132 to 279 atoms): 86 to 491 s each on 16 vCPUs (Intel Xeon)."]}